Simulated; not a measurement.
{"material": "F-43m ZnSe(110) on I-42d CuGaS₂(101)", "family": "junctions of semiconductors and insulators", "design": {"substrate": "CuGaS2", "film": "ZnSe", "fit": 1}, "method": "One abrupt interface between two stoichiometric slabs in vacuum, at 0 K, with the film strained to the substrate. Indices are on the axes of each space group's standard setting. Each crystal was relaxed beforehand in r²SCAN+rVV10 in VASP. The learned potential PET-MAD ranked its faces and endings, and with D3 chose the arrangement, and but for magnetic metals and some other magnets set the film's thinning and inner displacements and each slab's far face, which DFT holds as they are. r²SCAN+rVV10 in our DFT code (PAW, 480 eV, dipole correction) relaxed up to 6 Å on each side of the interface, and the same atoms of each slab alone, for up to three pairs of endings. The values are those of the pair with the highest work of separation less the cost of its two cuts, which is the potential's less what the bare slabs gain in DFT. Band edges are those of the unstrained bulk crystals in HSE06, plus any spin–orbit shift from r²SCAN in VASP, lined up by the atoms' potentials in each slab's middle, and followed to the interface along any field there.", "check_against_measurements": {"summary": "The valence offsets were compared with published measurements on 103 pairs, whatever face was measured, and the conduction offsets on 40, many of them derived from measured gaps. They were 0.91 and 0.93 eV off (root mean square). Half of the valence offsets were within 0.38 eV, but 19 missed by over 1 eV, and the worst by 3.9 eV. Sorted afterwards, those with a face that is said to be made neutral by a partly filled plane, or with a warning of a field, did no better than predicting no change, and those with a gap of over 6 eV were about 1.2 eV off. The work and the dipole are unchecked. About a fifth of the library was added after this comparison: most of its magnets, ordered alloys and semimetals, every crystal of over 24 atoms, and those with Pr, Nd or a noble gas.", "properties": {"valence offset": {"bar": "missed, with a mean error in a change of 0.92 eV, against a bar of 0.35 and 1.76 for predicting no change", "least_change_taken_as_resolved": "0.95 eV"}, "conduction offset": {"bar": "missed, with a mean error in a change of 0.70 eV, against a bar of 0.35 and 1.42 for predicting no change", "least_change_taken_as_resolved": "0.95 eV"}}}, "known_limit": "Our DFT code often warns that a k-mesh, which is shifted off Γ, lacks the crystal's symmetry. For 107 bulk crystals with that warning, the HSE06 gaps were within 0.1 eV of VASP's. Its effect on the slabs is untested.", "warnings": ["Nothing tests how far the two crystals would react in time, or whether this interface could be grown. Other faces, endings or oxygen contents can give very different values."], "substrate": {"formula": "CuGaS2", "space_group": "I-42d", "lattice_lengths_A": [5.306, 5.306, 10.462], "face": "(101)", "cells_in_the_ending": 1, "outer_planes_before_relaxing": "Cu, S at 0.6 Å, Cu at 1.2 Å, S at 1.8 Å", "on_the_relaxed_bare_face": "each element's outermost atom lies at a depth of 0.0 Å for S, 0.5 Å for Cu and 2.0 Å for Ga", "hse06_gap_eV": 2.18, "r2scan_rvv10_gap_without_spin_orbit_coupling_eV": 1.28, "spin_orbit_coupling_included": true, "bare_ionisation_energy_eV": 5.92, "bare_electron_affinity_eV": 3.73}, "film": {"formula": "ZnSe", "space_group": "F-43m", "lattice_lengths_A": [5.645, 5.645, 5.645], "face": "(110)", "cells_in_the_ending": 1, "outer_planes_before_relaxing": "ZnSe, ZnSe at 2.0 Å", "on_the_relaxed_bare_face": "each element's outermost atom lies at a depth of 0.0 Å for Se and 0.6 Å for Zn", "note": "The lattice lengths are the unstrained crystal's, and the bare levels the strained film's.", "hse06_gap_eV": 2.34, "r2scan_rvv10_gap_without_spin_orbit_coupling_eV": 1.87, "spin_orbit_coupling_included": true, "bare_ionisation_energy_eV": 6.18, "bare_electron_affinity_eV": 3.84}, "fit": "4 cells of ZnSe(110) on 3 of CuGaS₂(101), with [1-1-1] along [1-3-1], in 93.4 Å² and 200 atoms; the film is strained by +3.9% and −0.3% in the plane and −1.5% along its normal", "values": {"valence_offset_eV": -0.3, "conduction_offset_eV": -0.14, "work_of_separation_J_per_m2": 0.62, "shortest_distance_across_A": 2.32, "interface_dipole_eV": -0.04, "alignment": "between types I and II, as the two conduction edges are nearly level"}, "standard_errors": {"work_of_separation_J_per_m2": 0.01, "valence_offset_eV": 0.05, "conduction_offset_eV": 0.05, "interface_dipole_eV": 0.14, "shortest_distance_across_A": 0.02}, "definitions": {"valence_offset_eV": "The film's valence edge less the substrate's.", "conduction_offset_eV": "The film's conduction edge less the substrate's.", "work_of_separation_J_per_m2": "The energy to part the interface into two relaxed slabs, with the film still strained.", "shortest_distance_across_A": "The shortest distance between an atom of the substrate and one of the film.", "interface_dipole_eV": "How far joining raises the film's levels against the substrate's, from where a common vacuum level puts them.", "standard_errors": "Rough allowances for tied endings, a field in a slab, charge in r²SCAN's bands or a semimetal's gap on the k-mesh. They aren't statistical, and leave out the method's own error."}, "search": ["the learned potential PET-MAD, with D3's dispersion, relaxed 32 placings of 2 pairs of endings, and has a work of separation of 0.67 J/m² for this one", "CuGaS₂ ends, before relaxing and in one cell of its face, in Cu, S at 0.6 Å, Cu at 1.2 Å, S at 1.8 Å", "ZnSe ends, before relaxing and in one cell of its face, in ZnSe, ZnSe at 2.0 Å"], "other_endings": ["in the same DFT with CuGaS₂ ending in S, Ga at 0.6 Å, S at 1.2 Å, Ga at 1.8 Å, which ranks 0.02 J/m² behind: valence offset −0.39 eV, conduction offset −0.24 eV, dipole −0.32 eV and work of separation 0.60 J/m², with a bare ionisation energy of 6.10 eV for CuGaS₂ and Zn–S nearest across (its joined cell's furthest atom, of Zn, moved 0.92 Å)", "another pair of endings ties with the first, in this ranking or in the potential's alone, so its values could have come first"], "bonding": "shortest distance across 2.32 Å (Zn–S, the film's atom first); contacts within 1.17 times their covalent radii and 0.7 Å of both atoms' shortest: Zn–S 3.2 per nm² at 2.32–2.54 Å, Se–Cu 5.4 per nm² at 2.33–2.93 Å, Zn–Cu 1.1 per nm² at 2.90 Å", "structure": {"cell_A": [[7.958, 5.865, 0.0], [-7.958, 5.865, 0.0], [0.0, 0.0, 56.0]], "symbols": "S Ga S Ga S Cu S Cu S Ga S Ga S Cu S Cu S Ga S Ga S Cu S Cu S Ga S Ga S Cu S Cu S Ga S Ga S Cu S Cu S Ga S Ga S Cu S Cu S Ga S Ga S Cu S Cu S Ga S Ga S Cu S Cu S Ga S Ga S Cu S Cu S Ga S Ga S Cu S Cu S Ga S Ga S Cu S Cu S Ga S Ga S Cu S Cu S Ga S Ga S Cu S Cu S Ga S Ga S Cu S Cu S Ga S Ga S Cu S Cu Zn Se Zn Se Zn Se Zn Se Zn Se Zn Se Zn Se Zn Se Zn Se Zn Se Zn Se Zn Se Zn Se Zn Se Zn Se Zn Se Zn Se Zn Se Zn Se Zn Se Zn Se Zn Se Zn Se Zn Se Zn Se Zn Se Zn Se Zn Se Zn Se Zn Se Zn Se Zn Se Zn Se Zn Se Zn Se Zn Se Zn Se Zn Se Zn Se Zn Se", "substrate_atoms": 120, "positions_from_the_learned_potential_A": [[-6.63, 5.03, 6.91], [-0.38, 6.64, 8.04], [-1.39, 8.6, 7.9], [-0.01, 10.26, 8.59], [1.4, 6.24, 9.32], [2.75, 8.04, 9.78], [1.31, 9.74, 10.42], [-5.34, 5.65, 11.0], [-1.33, 7.43, 11.62], [-0.0, 9.2, 12.21], [-3.98, 5.1, 12.8], [2.65, 6.86, 13.39], [1.33, 8.63, 13.98], [-5.31, 4.53, 14.57], [-1.32, 6.3, 15.16], [-0.0, 8.06, 15.75], [-3.98, 3.96, 16.34], [-0.0, 11.6, 16.94], [1.32, 7.5, 17.53], [2.65, 9.26, 18.12], [-6.63, 5.17, 18.71], [-0.0, 6.93, 19.3], [-1.32, 8.7, 19.9], [-0.0, 10.46, 20.49], [1.33, 6.36, 21.08], [2.65, 8.13, 21.67], [1.32, 9.9, 22.26], [-5.31, 5.8, 22.85], [-1.33, 7.57, 23.45], [-0.0, 9.33, 24.04], [-3.96, 5.25, 24.61], [2.64, 7.02, 25.23], [1.3, 8.77, 25.82], [-5.31, 4.66, 26.36], [-1.22, 6.44, 26.99], [0.04, 8.23, 27.67], [-3.85, 4.2, 28.02], [-2.89, 6.21, 28.4], [1.47, 7.72, 29.34], [2.75, 9.45, 29.66], [3.98, 5.03, 6.91], [-5.69, 6.64, 8.04], [1.27, 2.74, 7.9], [2.64, 4.39, 8.59], [-3.9, 6.24, 9.32], [-2.55, 8.04, 9.78], [3.97, 3.87, 10.42], [5.27, 5.65, 11.0], [1.33, 1.57, 11.62], [2.65, 3.33, 12.21], [6.63, 5.1, 12.8], [-2.65, 6.86, 13.39], [-3.98, 8.63, 13.98], [5.31, 4.53, 14.57], [-6.63, 6.3, 15.16], [2.65, 2.2, 15.75], [-1.33, 9.83, 16.34], [2.65, 5.73, 16.94], [-3.98, 7.5, 17.53], [-2.65, 9.26, 18.12], [3.98, 5.17, 18.71], [-5.31, 6.93, 19.3], [1.33, 2.83, 19.9], [2.65, 4.6, 20.49], [-3.98, 6.36, 21.08], [-2.65, 8.13, 21.67], [3.98, 4.03, 22.26], [5.31, 5.8, 22.85], [1.33, 1.7, 23.45], [2.65, 3.47, 24.04], [6.65, 5.24, 24.61], [-2.61, 6.98, 25.26], [-4.0, 8.72, 25.79], [5.28, 4.64, 26.33], [-6.62, 6.4, 27.08], [2.73, 2.27, 27.65], [-1.44, 9.96, 28.15], [7.7, 5.95, 28.59], [-4.04, 7.71, 29.53], [4.68, 3.97, 29.51], [-1.33, 5.03, 6.91], [4.92, 6.64, 8.04], [3.92, 8.6, 7.9], [-2.66, 4.39, 8.59], [6.71, 6.24, 9.32], [0.1, 2.17, 9.78], [-1.34, 3.87, 10.42], [-0.03, 5.65, 11.0], [3.98, 7.43, 11.62], [-2.65, 3.33, 12.21], [1.32, 5.1, 12.8], [-0.0, 1.0, 13.39], [-1.33, 2.77, 13.98], [-0.0, 4.53, 14.57], [3.98, 6.3, 15.16], [-2.65, 2.2, 15.75], [1.33, 3.96, 16.34], [-2.65, 5.73, 16.94], [-1.33, 1.63, 17.53], [-0.0, 3.4, 18.12], [-1.33, 5.17, 18.71], [5.31, 6.93, 19.3], [3.98, 8.7, 19.9], [-2.65, 4.6, 20.49], [6.63, 6.36, 21.08], [-0.0, 2.27, 21.67], [-1.33, 4.03, 22.26], [-0.0, 5.8, 22.85], [3.98, 7.57, 23.45], [-2.65, 3.47, 24.04], [1.35, 5.24, 24.61], [0.07, 1.1, 25.27], [-1.28, 2.88, 25.77], [0.05, 4.63, 26.39], [3.99, 6.42, 26.97], [-2.62, 2.33, 27.54], [1.38, 4.07, 28.18], [2.74, 5.82, 28.76], [-1.5, 1.78, 29.4], [-0.27, 3.59, 29.57], [3.42, 3.23, 48.46], [1.43, 2.09, 49.09], [5.42, 6.58, 47.07], [3.42, 5.13, 46.99], [3.43, 3.64, 45.01], [-2.54, 8.04, 45.05], [5.41, 6.58, 43.07], [3.42, 5.12, 43.07], [3.42, 3.64, 41.11], [-2.54, 8.06, 41.11], [5.41, 6.58, 39.14], [3.42, 5.12, 39.14], [3.42, 3.64, 37.17], [-2.54, 8.06, 37.17], [5.44, 6.55, 35.23], [3.44, 5.1, 35.18], [3.48, 3.72, 33.13], [-2.57, 8.05, 33.16], [5.58, 6.58, 31.36], [3.51, 5.28, 31.16], [-0.56, 9.1, 48.46], [-2.55, 7.95, 49.09], [-6.52, 6.58, 47.07], [-0.56, 10.99, 46.99], [-0.55, 9.5, 45.01], [1.44, 8.04, 45.05], [-6.52, 6.58, 43.07], [-0.55, 10.99, 43.07], [-0.55, 9.51, 41.11], [1.43, 8.06, 41.11], [-6.52, 6.58, 39.14], [-0.55, 10.99, 39.14], [-0.55, 9.51, 37.17], [1.43, 8.06, 37.17], [-6.53, 6.61, 35.21], [-0.53, 10.97, 35.2], [-0.54, 9.47, 33.23], [1.42, 7.99, 33.31], [-6.57, 6.26, 31.84], [-0.5, 10.88, 31.27], [-0.56, 3.23, 48.46], [-2.55, 2.09, 49.09], [1.44, 6.58, 47.07], [-0.56, 5.13, 46.99], [-0.55, 3.64, 45.01], [1.44, 2.17, 45.05], [1.43, 6.58, 43.07], [-0.55, 5.12, 43.07], [-0.55, 3.64, 41.11], [1.43, 2.19, 41.11], [1.43, 6.58, 39.14], [-0.55, 5.12, 39.14], [-0.55, 3.64, 37.17], [1.43, 2.19, 37.17], [1.44, 6.53, 35.26], [-0.58, 5.13, 35.23], [-0.62, 3.72, 33.24], [1.44, 2.32, 33.24], [1.28, 6.58, 31.35], [-0.66, 5.15, 31.25], [3.42, 9.1, 48.46], [1.43, 7.95, 49.09], [-2.54, 6.58, 47.07], [-4.53, 5.13, 46.99], [-4.53, 3.64, 45.01], [-2.54, 2.17, 45.05], [-2.54, 6.58, 43.07], [-4.53, 5.12, 43.07], [-4.53, 3.64, 41.11], [-2.54, 2.19, 41.11], [-2.54, 6.58, 39.14], [-4.53, 5.12, 39.14], [-4.53, 3.64, 37.17], [-2.54, 2.19, 37.17], [-2.56, 6.61, 35.19], [-4.54, 5.15, 35.25], [-4.54, 3.52, 33.42], [-2.51, 2.18, 33.29], [-2.76, 6.4, 31.34], [-4.65, 4.92, 31.48]], "relaxed_positions_A": [[-6.63, 5.03, 6.91], [-0.38, 6.64, 8.04], [-1.39, 8.6, 7.9], [-0.01, 10.26, 8.59], [1.4, 6.24, 9.32], [2.75, 8.04, 9.78], [1.31, 9.74, 10.42], [-5.34, 5.65, 11.0], [-1.33, 7.43, 11.62], [0.0, 9.2, 12.21], [-3.98, 5.1, 12.8], [2.65, 6.86, 13.39], [1.33, 8.63, 13.98], [-5.31, 4.53, 14.57], [-1.32, 6.3, 15.16], [0.0, 8.06, 15.75], [-3.98, 3.96, 16.34], [0.0, 11.6, 16.94], [1.32, 7.5, 17.53], [2.65, 9.26, 18.12], [-6.63, 5.17, 18.71], [0.0, 6.93, 19.3], [-1.32, 8.7, 19.9], [0.0, 10.46, 20.49], [1.33, 6.36, 21.08], [2.65, 8.13, 21.67], [1.32, 9.9, 22.26], [-5.31, 5.8, 22.85], [-1.33, 7.57, 23.45], [0.0, 9.33, 24.04], [-3.96, 5.25, 24.61], [2.64, 7.03, 25.23], [1.3, 8.78, 25.82], [-5.31, 4.66, 26.35], [-1.22, 6.45, 26.99], [0.03, 8.24, 27.67], [-3.86, 4.19, 28.04], [-2.86, 6.18, 28.44], [1.47, 7.71, 29.34], [2.74, 9.43, 29.68], [3.98, 5.03, 6.91], [-5.69, 6.64, 8.04], [1.27, 2.74, 7.9], [2.64, 4.39, 8.59], [-3.9, 6.24, 9.32], [-2.55, 8.04, 9.78], [3.97, 3.87, 10.42], [5.27, 5.65, 11.0], [1.33, 1.57, 11.62], [2.65, 3.33, 12.21], [6.63, 5.1, 12.8], [-2.65, 6.86, 13.39], [-3.98, 8.63, 13.98], [5.31, 4.53, 14.57], [-6.63, 6.3, 15.16], [2.65, 2.2, 15.75], [-1.33, 9.83, 16.34], [2.65, 5.73, 16.94], [-3.98, 7.5, 17.53], [-2.65, 9.26, 18.12], [3.98, 5.17, 18.71], [-5.31, 6.93, 19.3], [1.33, 2.83, 19.9], [2.65, 4.6, 20.49], [-3.98, 6.36, 21.08], [-2.65, 8.13, 21.67], [3.98, 4.03, 22.26], [5.31, 5.8, 22.85], [1.33, 1.7, 23.45], [2.65, 3.47, 24.04], [6.65, 5.24, 24.61], [-2.61, 6.99, 25.26], [-4.0, 8.73, 25.79], [5.29, 4.64, 26.33], [-6.61, 6.41, 27.06], [2.73, 2.28, 27.65], [-1.44, 9.96, 28.17], [7.72, 5.97, 28.54], [-4.05, 7.7, 29.54], [4.68, 3.95, 29.53], [-1.33, 5.03, 6.91], [4.92, 6.64, 8.04], [3.92, 8.6, 7.9], [-2.66, 4.39, 8.59], [6.71, 6.24, 9.32], [0.1, 2.17, 9.78], [-1.34, 3.87, 10.42], [-0.03, 5.65, 11.0], [3.98, 7.43, 11.62], [-2.65, 3.33, 12.21], [1.32, 5.1, 12.8], [0.0, 1.0, 13.39], [-1.33, 2.77, 13.98], [0.0, 4.53, 14.57], [3.98, 6.3, 15.16], [-2.65, 2.2, 15.75], [1.33, 3.96, 16.34], [-2.65, 5.73, 16.94], [-1.33, 1.63, 17.53], [0.0, 3.4, 18.12], [-1.33, 5.17, 18.71], [5.31, 6.93, 19.3], [3.98, 8.7, 19.9], [-2.65, 4.6, 20.49], [6.63, 6.36, 21.08], [0.0, 2.27, 21.67], [-1.33, 4.03, 22.26], [0.0, 5.8, 22.85], [3.98, 7.57, 23.45], [-2.65, 3.47, 24.04], [1.35, 5.24, 24.62], [0.05, 1.11, 25.25], [-1.29, 2.89, 25.77], [0.05, 4.63, 26.39], [3.99, 6.42, 26.97], [-2.62, 2.32, 27.55], [1.37, 4.07, 28.18], [2.72, 5.82, 28.74], [-1.48, 1.78, 29.41], [-0.28, 3.6, 29.59], [3.42, 3.23, 48.47], [1.43, 2.08, 49.1], [5.41, 6.58, 47.09], [3.42, 5.12, 47.0], [3.42, 3.63, 45.02], [-2.55, 8.04, 45.06], [5.41, 6.57, 43.09], [3.42, 5.12, 43.08], [3.42, 3.64, 41.12], [-2.55, 8.05, 41.12], [5.41, 6.57, 39.15], [3.42, 5.12, 39.15], [3.42, 3.64, 37.19], [-2.55, 8.05, 37.19], [5.43, 6.55, 35.24], [3.44, 5.09, 35.18], [3.47, 3.72, 33.11], [-2.58, 8.04, 33.18], [5.57, 6.58, 31.34], [3.5, 5.29, 31.16], [-0.56, 9.09, 48.47], [-2.55, 7.95, 49.1], [-6.52, 6.58, 47.09], [-0.56, 10.99, 47.0], [-0.56, 9.5, 45.02], [1.43, 8.04, 45.06], [-6.53, 6.57, 43.09], [-0.56, 10.99, 43.08], [-0.56, 9.51, 41.12], [1.43, 8.05, 41.12], [-6.53, 6.57, 39.15], [-0.56, 10.99, 39.15], [-0.56, 9.51, 37.19], [1.43, 8.05, 37.19], [-6.53, 6.61, 35.21], [-0.54, 10.97, 35.22], [-0.55, 9.47, 33.25], [1.41, 7.99, 33.33], [-6.57, 6.25, 31.84], [-0.52, 10.86, 31.29], [-0.56, 3.23, 48.47], [-2.55, 2.08, 49.1], [1.43, 6.58, 47.09], [-0.56, 5.12, 47.0], [-0.56, 3.63, 45.02], [1.43, 2.17, 45.06], [1.43, 6.57, 43.09], [-0.56, 5.12, 43.08], [-0.56, 3.64, 41.12], [1.43, 2.19, 41.12], [1.43, 6.57, 39.15], [-0.56, 5.12, 39.15], [-0.56, 3.64, 37.19], [1.43, 2.19, 37.19], [1.44, 6.52, 35.27], [-0.58, 5.13, 35.24], [-0.63, 3.71, 33.25], [1.43, 2.31, 33.24], [1.28, 6.59, 31.35], [-0.67, 5.17, 31.28], [3.42, 9.09, 48.47], [1.43, 7.95, 49.1], [-2.54, 6.58, 47.09], [-4.54, 5.12, 47.0], [-4.53, 3.63, 45.02], [-2.55, 2.17, 45.06], [-2.55, 6.57, 43.09], [-4.54, 5.12, 43.08], [-4.54, 3.64, 41.12], [-2.55, 2.19, 41.12], [-2.55, 6.57, 39.15], [-4.54, 5.12, 39.15], [-4.54, 3.64, 37.19], [-2.55, 2.19, 37.19], [-2.56, 6.6, 35.2], [-4.55, 5.14, 35.27], [-4.55, 3.51, 33.44], [-2.51, 2.17, 33.3], [-2.78, 6.42, 31.34], [-4.64, 4.91, 31.5]], "largest_force_eV_per_A": 0.023}, "run_times": ["structure search with the learned potential PET-MAD and D3 (200 atoms): 379 s on 16 vCPUs (AMD EPYC).", "r²SCAN+rVV10 potentials and edges of a bulk crystal in our DFT code, 2 runs (2 to 8 atoms): 5 to 7 s each on 16 vCPUs (AMD EPYC, Intel Xeon).", "HSE06 band edges of a bulk crystal in our DFT code, 2 runs (2 to 8 atoms): 6 to 11 s each on 16 vCPUs (AMD EPYC).", "r²SCAN+rVV10 relaxation of a slab in our DFT code, 5 runs (80 to 200 atoms): 85 to 459 s each on 16 vCPUs (AMD EPYC, Intel Xeon).", "r²SCAN+rVV10 single point of a slab in our DFT code, 5 runs (80 to 200 atoms): 71 to 223 s each on 16 vCPUs (AMD EPYC, Intel Xeon)."]}